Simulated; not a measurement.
{"material": "amorphous Si₈₄Al₁₀Sc₆ oxynitride with 9% N", "family": "silicate, aluminate and oxynitride glasses", "design": {"Al": 10, "Mg": 0, "Sr": 0, "La": 0, "Y": 0, "Sc": 6, "Ta": 0, "Ti": 0, "nitrogen": 9}, "nominal_atomic_percent": {"Si": 29.61, "Al": 3.52, "Sc": 2.12, "O": 58.93, "N": 5.83}, "method": "One small cell of this glass, which a learned potential quenched from the melt. r²SCAN in the DFT code relaxed the atoms without spin, in a cell whose volume the potential had set, and HSE06 was run on the result. A gap lies between a cell's highest filled and lowest empty levels at Γ, so tail and defect states count. The formation energy is from the elements' crystals and O₂ and N₂ molecules, with no correction. The quench is many orders of magnitude faster than any real melt's, and the glass has no hydrogen or pores, so a deposited film may be denser or lighter. This composition may crystallise, unmix or lose nitrogen when it is really melted.", "check_against_measurements": "None of these values has been checked against measurements.", "atoms_in_the_cell": {"Al": 3, "N": 5, "O": 48, "Sc": 2, "Si": 24}, "shows_crystalline_order": false, "formation_energy_ev_per_atom": -2.77, "r2scan_gap_ev": 4.055, "hse06_gap_ev": 5.359, "relaxation": {"converged": true, "steps": 10, "energy_change_ev": -0.077, "largest_force_left_ev_per_angstrom": 0.034}, "structure_from_the_learned_potential": {"cubic_cell_side_angstrom": 10.478, "positions_angstrom": {"Al": [[8.033, 0.235, 8.903], [2.426, 4.944, 7.139], [6.455, 8.662, 10.036]], "N": [[1.72, 9.033, 7.935], [0.778, 5.623, 6.714], [8.729, 5.185, 5.263], [9.698, 8.245, 7.083], [4.464, 1.991, 8.619]], "O": [[1.238, 9.507, 2.806], [0.54, 6.968, 9.128], [7.935, 1.868, 1.623], [7.212, 7.07, 6.56], [6.862, 4.438, 7.282], [1.453, 1.531, 1.505], [6.507, 7.734, 1.148], [3.16, 0.468, 6.911], [3.864, 5.854, 7.412], [1.78, 6.82, 2.423], [0.724, 5.12, 4.097], [1.67, 8.627, 0.415], [9.764, 0.178, 1.851], [0.71, 1.331, 3.921], [5.089, 5.177, 1.894], [6.424, 1.3, 4.932], [3.413, 5.147, 3.884], [4.452, 1.839, 0.55], [0.431, 0.357, 6.34], [8.294, 4.393, 2.591], [3.272, 8.924, 5.248], [7.367, 9.033, 8.423], [2.257, 3.221, 10.188], [4.912, 2.952, 3.384], [5.124, 9.83, 9.965], [7.764, 6.968, 3.288], [7.853, 9.947, 0.146], [5.71, 7.046, 9.275], [1.838, 4.186, 1.996], [10.081, 3.326, 0.839], [0.133, 3.117, 5.763], [3.546, 8.727, 2.477], [7.629, 9.626, 5.912], [8.947, 5.804, 7.95], [7.472, 9.707, 2.638], [7.542, 4.064, 0.081], [4.886, 4.245, 9.794], [2.553, 3.249, 7.338], [4.339, 8.494, 7.521], [8.875, 1.32, 5.05], [6.218, 5.065, 4.222], [4.303, 0.388, 3.85], [9.766, 0.001, 8.643], [7.595, 1.298, 7.412], [6.752, 1.39, 9.66], [4.317, 2.384, 5.778], [5.598, 8.427, 3.794], [3.158, 7.193, 9.471]], "Sc": [[6.532, 3.214, 8.731], [6.064, 5.609, 0.339]], "Si": [[3.566, 2.009, 7.147], [0.688, 0.514, 2.528], [1.971, 5.349, 3.105], [4.969, 1.743, 4.445], [7.968, 8.447, 6.981], [7.774, 5.397, 3.806], [1.231, 3.066, 1.012], [6.821, 8.199, 2.723], [8.201, 0.226, 1.566], [7.605, 0.783, 5.87], [3.856, 2.984, 9.978], [10.295, 6.692, 7.683], [7.857, 5.564, 6.739], [10.432, 1.551, 5.328], [4.337, 7.087, 8.353], [10.416, 4.733, 5.462], [4.892, 4.586, 3.366], [2.05, 8.37, 1.989], [4.175, 9.239, 3.89], [1.77, 8.019, 9.382], [5.182, 0.931, 9.849], [3.104, 9.335, 6.858], [8.476, 3.394, 1.28], [0.142, 9.701, 7.511]]}}, "structure_relaxed_by_dft": {"cubic_cell_side_angstrom": 10.478, "positions_angstrom": {"Al": [[8.001, 0.253, 8.892], [2.437, 4.944, 7.135], [6.461, 8.658, 10.044]], "N": [[1.718, 9.059, 7.938], [0.795, 5.623, 6.708], [8.733, 5.175, 5.274], [9.704, 8.256, 7.111], [4.441, 1.969, 8.641]], "O": [[1.249, 9.523, 2.825], [0.582, 6.961, 9.117], [7.896, 1.842, 1.619], [7.227, 7.085, 6.56], [6.855, 4.482, 7.308], [1.485, 1.538, 1.514], [6.511, 7.714, 1.145], [3.194, 0.471, 6.862], [3.846, 5.877, 7.449], [1.763, 6.832, 2.428], [0.725, 5.102, 4.089], [1.638, 8.637, 0.424], [9.78, 0.209, 1.828], [0.7, 1.356, 3.913], [5.121, 5.15, 1.904], [6.446, 1.244, 4.845], [3.412, 5.145, 3.863], [4.443, 1.841, 0.568], [0.443, 0.359, 6.322], [8.263, 4.37, 2.595], [3.259, 8.893, 5.245], [7.346, 9.05, 8.417], [2.247, 3.228, 10.19], [4.873, 2.929, 3.371], [5.129, 9.829, 10.027], [7.724, 6.93, 3.293], [7.865, 9.948, 0.141], [5.718, 7.051, 9.267], [1.832, 4.203, 1.977], [10.065, 3.291, 0.865], [0.164, 3.122, 5.766], [3.545, 8.705, 2.469], [7.682, 9.647, 5.924], [8.974, 5.813, 7.943], [7.516, 9.672, 2.639], [7.533, 4.047, 0.078], [4.875, 4.224, 9.779], [2.576, 3.243, 7.296], [4.338, 8.518, 7.523], [8.876, 1.372, 5.072], [6.208, 5.007, 4.248], [4.252, 0.381, 3.871], [9.73, 0.044, 8.601], [7.508, 1.329, 7.393], [6.747, 1.402, 9.675], [4.418, 2.394, 5.802], [5.599, 8.446, 3.785], [3.176, 7.253, 9.491]], "Sc": [[6.502, 3.18, 8.673], [6.058, 5.58, 0.339]], "Si": [[3.606, 2.005, 7.136], [0.698, 0.532, 2.527], [1.963, 5.357, 3.093], [4.976, 1.718, 4.438], [7.975, 8.463, 6.987], [7.759, 5.364, 3.82], [1.221, 3.062, 1.02], [6.821, 8.183, 2.721], [8.212, 0.208, 1.564], [7.6, 0.797, 5.854], [3.842, 2.968, 9.99], [10.321, 6.703, 7.68], [7.87, 5.582, 6.753], [10.44, 1.562, 5.33], [4.34, 7.119, 8.364], [10.428, 4.73, 5.461], [4.889, 4.559, 3.374], [2.036, 8.379, 1.991], [4.158, 9.227, 3.889], [1.776, 8.041, 9.388], [5.189, 0.925, 9.892], [3.099, 9.339, 6.848], [8.447, 3.367, 1.287], [0.133, 9.728, 7.506]]}}, "run_times": ["a learned potential's quench at 7 K/ps in LAMMPS, 4 melts to a run, 4 runs (400 atoms): 5,335 to 5,627 s each on 4 vCPUs (AMD EPYC).", "a learned potential's quench of 6 small cells in LAMMPS (82 atoms): 300 s on 4 vCPUs (AMD EPYC).", "r²SCAN relaxation, 6 runs (80 to 82 atoms): 27 to 98 s each on 16 vCPUs (AMD EPYC, Intel Xeon).", "r²SCAN single point, 6 runs (80 to 82 atoms): 5 to 24 s each on 16 vCPUs (AMD EPYC, Intel Xeon).", "HSE06 single point, 6 runs (80 to 82 atoms): 15 to 25 s each on 16 vCPUs (AMD EPYC, Intel Xeon)."]}